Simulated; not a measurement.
{"material": "I-42m Ag₂ZnSnS₄(001) on Ia-3 Mg₃P₂(100)", "family": "junctions of semiconductors and insulators", "design": {"substrate": "Mg3P2", "film": "Ag2ZnSnS4", "fit": 1}, "method": "One abrupt interface between two stoichiometric slabs in vacuum, at 0 K, with the film strained to the substrate. Indices are on the axes of each space group's standard setting. Each crystal was relaxed beforehand in r²SCAN+rVV10 in VASP. The learned potential PET-MAD ranked its faces and endings, and with D3 chose the arrangement, and but for magnetic metals and some other magnets set the film's thinning and inner displacements and each slab's far face, which DFT holds as they are. r²SCAN+rVV10 in our DFT code (PAW, 480 eV, dipole correction) relaxed up to 6 Å on each side of the interface, and the same atoms of each slab alone, for up to three pairs of endings. The values are those of the pair with the highest work of separation less the cost of its two cuts, which is the potential's less what the bare slabs gain in DFT. Band edges are those of the unstrained bulk crystals in HSE06, plus any spin–orbit shift from r²SCAN in VASP, lined up by the atoms' potentials in each slab's middle, and followed to the interface along any field there.", "check_against_measurements": {"summary": "The valence offsets were compared with published measurements on 103 pairs, whatever face was measured, and the conduction offsets on 40, many of them derived from measured gaps. They were 0.91 and 0.93 eV off (root mean square). Half of the valence offsets were within 0.38 eV, but 19 missed by over 1 eV, and the worst by 3.9 eV. Sorted afterwards, those with a face that is said to be made neutral by a partly filled plane, or with a warning of a field, did no better than predicting no change, and those with a gap of over 6 eV were about 1.2 eV off. The work and the dipole are unchecked. About a fifth of the library was added after this comparison: most of its magnets, ordered alloys and semimetals, every crystal of over 24 atoms, and those with Pr, Nd or a noble gas.", "properties": {"valence offset": {"bar": "missed, with a mean error in a change of 0.92 eV, against a bar of 0.35 and 1.76 for predicting no change", "least_change_taken_as_resolved": "0.95 eV"}, "conduction offset": {"bar": "missed, with a mean error in a change of 0.70 eV, against a bar of 0.35 and 1.42 for predicting no change", "least_change_taken_as_resolved": "0.95 eV"}}}, "warnings": ["Only those faces of Mg₃P₂ that have small cells were tried, so it may have one of lower energy.", "Nothing tests how far the two crystals would react in time, or whether this interface could be grown. Other faces, endings or oxygen contents can give very different values."], "caution": "Some of these results are doubtful; see the notes after them.", "substrate": {"formula": "Mg3P2", "space_group": "Ia-3", "lattice_lengths_A": [11.969, 11.969, 11.969], "face": "(100)", "cells_in_the_ending": 1, "outer_planes_before_relaxing": "Mg₂, P₄ at 1.6 Å, Mg₆ at 2.8 Å (the cut goes through a plane of Mg₈, and leaves it partly filled, with Mg₂)", "on_the_relaxed_bare_face": "each element's outermost atom lies at a depth of 0.0 Å for Mg and 1.0 Å for P", "hse06_gap_eV": 2.23, "r2scan_rvv10_gap_without_spin_orbit_coupling_eV": 1.91, "spin_orbit_coupling_included": false, "bare_ionisation_energy_eV": 4.45, "bare_electron_affinity_eV": 2.21}, "film": {"formula": "Ag2ZnSnS4", "space_group": "I-42m", "lattice_lengths_A": [5.451, 5.451, 12.152], "face": "(001)", "cells_in_the_ending": 1, "outer_planes_before_relaxing": "Ag, S₂ at 1.6 Å (the cut goes through a plane of Ag₂, and leaves it partly filled, with Ag)", "on_the_relaxed_bare_face": "each element's outermost atom lies at a depth of 0.0 Å for Ag, 0.5 Å for S, 1.9 Å for Zn and 1.9 Å for Sn", "note": "The lattice lengths are the unstrained crystal's, and the bare levels the strained film's.", "hse06_gap_eV": 1.32, "r2scan_rvv10_gap_without_spin_orbit_coupling_eV": 0.64, "spin_orbit_coupling_included": true, "bare_ionisation_energy_eV": 5.55, "bare_electron_affinity_eV": 4.23}, "fit": "5 cells of Ag₂ZnSnS₄(001) on 1 of Mg₃P₂(100), with [120] along [001], in 143.2 Å² and 320 atoms; the film is strained by −1.8% and −1.8% in the plane and +2.2% along its normal", "values": {"valence_offset_eV": -0.13, "conduction_offset_eV": -1.04, "work_of_separation_J_per_m2": 0.81, "shortest_distance_across_A": 2.4, "interface_dipole_eV": 0.98, "alignment": "between types I and II, as the two valence edges are nearly level"}, "standard_errors": {"work_of_separation_J_per_m2": 0.02, "valence_offset_eV": 0.25, "conduction_offset_eV": 0.25, "interface_dipole_eV": 0.39}, "definitions": {"valence_offset_eV": "The film's valence edge less the substrate's.", "conduction_offset_eV": "The film's conduction edge less the substrate's.", "work_of_separation_J_per_m2": "The energy to part the interface into two relaxed slabs, with the film still strained.", "shortest_distance_across_A": "The shortest distance between an atom of the substrate and one of the film.", "interface_dipole_eV": "How far joining raises the film's levels against the substrate's, from where a common vacuum level puts them.", "standard_errors": "Rough allowances for tied endings, a field in a slab, charge in r²SCAN's bands or a semimetal's gap on the k-mesh. They aren't statistical, and leave out the method's own error."}, "search": ["the learned potential PET-MAD, with D3's dispersion, relaxed 64 placings of 2 pairs of endings, and has a work of separation of 0.95 J/m² for this one", "Mg₃P₂ ends, before relaxing and in one cell of its face, in Mg₂, P₄ at 1.6 Å, Mg₆ at 2.8 Å (the cut goes through a plane of Mg₈, and leaves it partly filled, with Mg₂)", "Ag₂ZnSnS₄ ends, before relaxing and in one cell of its face, in Ag, S₂ at 1.6 Å (the cut goes through a plane of Ag₂, and leaves it partly filled, with Ag)"], "other_endings": ["in the same DFT with Mg₃P₂ ending in Mg, P₄ at 1.6 Å, Mg₇ at 2.8 Å (the cut goes through a plane of Mg₈, and leaves it partly filled, with Mg), which ranks 0.02 J/m² behind: valence offset +0.36 eV, conduction offset −0.55 eV, dipole +0.19 eV and work of separation 0.78 J/m², with a bare ionisation energy of 5.73 eV for Mg₃P₂ and S–Mg nearest across (its joined cell's furthest atom, of Ag, moved 0.94 Å; less sure, for a field in a slab, next to no gap in the joined cell and a rearranged bare slab)", "another pair of endings ties with the first, in this ranking or in the potential's alone, so its values could have come first"], "bonding": "shortest distance across 2.40 Å (Ag–P, the film's atom first); contacts within 1.17 times their covalent radii and 0.7 Å of both atoms' shortest: Ag–P 3.5 per nm² at 2.40–2.59 Å, S–Mg 2.8 per nm² at 2.41–2.48 Å, Ag–Mg 5.6 per nm² at 2.76–3.10 Å", "structure": {"cell_A": [[11.968, 0.0, 0.0], [0.0, 11.968, 0.0], [0.0, 0.0, 64.0]], "symbols": "Mg Mg P P P P Mg Mg Mg Mg Mg Mg Mg Mg Mg Mg P P P P P P P P Mg Mg Mg Mg Mg Mg Mg Mg Mg Mg Mg Mg P P P P P P P P Mg Mg Mg Mg Mg Mg Mg Mg Mg Mg Mg Mg P P P P P P P P Mg Mg Mg Mg Mg Mg Mg Mg Mg Mg Mg Mg P P P P P P P P Mg Mg Mg Mg Mg Mg Mg Mg Mg Mg Mg Mg P P P P P P P P Mg Mg Mg Mg Mg Mg Mg Mg Mg Mg Mg Mg P P P P P P P P Mg Mg Mg Mg Mg Mg Mg Mg Mg Mg Mg Mg P P P P P P P P Mg Mg Mg Mg Mg Mg Mg Mg Mg Mg P P P P Mg Mg Ag S S Zn Sn S S Ag Ag S S Zn Sn S S Ag Ag S S Zn Sn S S Ag Ag S S Zn Sn S S Ag Ag S S Zn Sn S S Ag Ag S S Zn Sn S S Ag Ag S S Zn Sn S S Ag Ag S S Zn Sn S S Ag Ag S S Zn Sn S S Ag Ag S S Zn Sn S S Ag Ag S S Zn Sn S S Ag Ag S S Zn Sn S S Ag Ag S S Zn Sn S S Ag Ag S S Zn Sn S S Ag Ag S S Zn Sn S S Ag Ag S S Zn Sn S S Ag Ag S S Zn Sn S S Ag Ag S S Zn Sn S S Ag Ag S S Zn Sn S S Ag Ag S S Zn Sn S S Ag", "substrate_atoms": 160, "positions_from_the_learned_potential_A": [[1.48, 1.61, 7.11], [4.47, 10.34, 7.11], [5.63, 8.65, 8.14], [0.35, 3.33, 8.13], [2.98, 11.97, 7.99], [8.98, 5.99, 8.49], [1.71, 10.61, 9.74], [10.39, 4.22, 9.38], [7.56, 7.77, 9.38], [4.26, 1.36, 9.74], [1.7, 4.6, 9.73], [4.29, 7.37, 9.73], [7.66, 4.77, 10.2], [0.85, 1.82, 10.17], [10.3, 7.21, 10.2], [5.12, 10.15, 10.18], [8.88, 8.99, 11.18], [9.08, 2.99, 11.18], [2.98, 2.98, 11.16], [3.0, 8.99, 11.16], [5.91, 0.28, 11.18], [0.08, 5.74, 11.21], [0.07, 11.7, 11.18], [5.91, 6.23, 11.21], [10.56, 1.4, 12.45], [4.61, 4.52, 12.46], [7.39, 10.57, 12.45], [1.37, 7.45, 12.46], [4.26, 1.33, 12.8], [1.72, 10.64, 12.8], [7.73, 7.38, 12.73], [10.22, 4.59, 12.73], [4.56, 7.7, 12.88], [7.44, 1.78, 12.65], [10.51, 10.19, 12.65], [1.43, 4.27, 12.88], [2.99, 5.98, 13.9], [8.98, 0.0, 13.9], [11.69, 2.99, 14.18], [0.28, 8.98, 14.18], [6.27, 8.98, 14.18], [5.7, 2.99, 14.18], [8.98, 5.98, 14.47], [2.99, 0.0, 14.47], [7.42, 4.23, 15.54], [4.55, 10.22, 15.54], [1.44, 1.75, 15.54], [10.53, 7.73, 15.54], [7.73, 10.61, 15.62], [10.22, 1.36, 15.62], [4.23, 4.62, 15.62], [1.75, 7.34, 15.62], [1.36, 10.53, 15.93], [7.34, 7.42, 15.93], [4.62, 1.44, 15.93], [10.61, 4.55, 15.93], [2.99, 2.99, 17.17], [2.99, 8.98, 17.17], [8.98, 8.98, 17.17], [8.98, 2.99, 17.17], [0.0, 6.27, 17.17], [5.98, 11.69, 17.17], [5.98, 5.7, 17.17], [0.0, 0.28, 17.17], [4.62, 7.42, 18.42], [10.61, 10.53, 18.42], [1.36, 4.55, 18.42], [7.34, 1.44, 18.42], [10.22, 7.34, 18.73], [7.73, 4.62, 18.73], [1.75, 1.36, 18.73], [4.23, 10.61, 18.73], [10.53, 1.75, 18.81], [1.44, 7.73, 18.81], [4.55, 4.23, 18.81], [7.42, 10.22, 18.81], [8.98, 0.0, 19.88], [2.99, 5.98, 19.88], [5.7, 8.98, 20.17], [6.27, 2.99, 20.17], [0.28, 2.99, 20.17], [11.69, 8.98, 20.17], [2.99, 0.0, 20.45], [8.98, 5.98, 20.45], [1.44, 10.22, 21.53], [10.53, 4.23, 21.53], [7.42, 7.73, 21.53], [4.55, 1.75, 21.53], [1.75, 4.62, 21.6], [4.23, 7.34, 21.6], [10.22, 10.61, 21.6], [7.73, 1.36, 21.6], [7.34, 4.55, 21.92], [1.36, 1.44, 21.92], [10.61, 7.42, 21.92], [4.62, 10.53, 21.92], [8.98, 8.98, 23.16], [8.98, 2.99, 23.16], [2.99, 2.99, 23.16], [2.99, 8.98, 23.16], [5.98, 0.28, 23.16], [0.0, 5.7, 23.16], [0.0, 11.69, 23.16], [5.98, 6.27, 23.16], [10.61, 1.44, 24.4], [4.62, 4.55, 24.4], [7.34, 10.53, 24.4], [1.36, 7.42, 24.4], [4.23, 1.36, 24.71], [1.75, 10.61, 24.71], [7.73, 7.34, 24.71], [10.22, 4.62, 24.71], [4.55, 7.73, 24.79], [7.42, 1.75, 24.79], [10.53, 10.22, 24.79], [1.44, 4.23, 24.79], [2.99, 5.98, 25.87], [8.98, 0.0, 25.87], [11.69, 2.99, 26.15], [0.28, 8.98, 26.15], [6.27, 8.98, 26.15], [5.7, 2.99, 26.15], [8.98, 5.98, 26.43], [2.99, 0.0, 26.43], [7.43, 4.25, 27.53], [4.55, 10.2, 27.68], [1.43, 1.74, 27.59], [10.54, 7.72, 27.53], [7.74, 10.62, 27.58], [10.18, 1.38, 27.58], [4.25, 4.63, 27.55], [1.73, 7.34, 27.6], [1.39, 10.54, 27.97], [7.34, 7.45, 27.88], [4.6, 1.41, 27.95], [10.62, 4.53, 27.89], [2.99, 3.02, 29.0], [2.96, 8.92, 29.12], [8.95, 8.95, 29.2], [8.99, 3.06, 29.21], [11.9, 6.23, 29.15], [6.07, 11.68, 29.15], [6.05, 5.74, 29.11], [11.9, 0.32, 29.11], [4.37, 7.21, 30.18], [10.73, 10.49, 30.31], [1.6, 4.66, 30.18], [7.2, 1.56, 30.4], [10.16, 7.24, 30.8], [7.75, 4.78, 30.85], [10.5, 1.67, 30.59], [1.48, 7.7, 30.81], [4.54, 4.16, 30.59], [7.49, 10.37, 30.64], [9.02, 0.08, 32.05], [3.01, 5.89, 31.81], [6.22, 3.13, 32.04], [11.65, 8.92, 31.95], [10.14, 9.91, 33.54], [7.88, 2.4, 33.56], [0.63, 5.01, 56.89], [2.76, 4.28, 56.44], [0.9, 0.95, 56.43], [1.83, 2.61, 55.03], [3.02, 6.2, 54.96], [0.11, 3.21, 53.55], [3.55, 2.02, 53.54], [4.22, 3.81, 51.87], [0.63, 5.0, 51.87], [1.21, 0.76, 50.19], [2.45, 4.47, 50.19], [3.02, 6.21, 48.76], [1.83, 2.62, 48.76], [3.67, 2.0, 47.34], [11.95, 3.23, 47.34], [0.63, 5.0, 45.66], [4.22, 3.81, 45.66], [2.41, 4.36, 43.98], [1.25, 0.87, 43.98], [1.83, 2.62, 42.55], [3.02, 6.21, 42.56], [0.08, 3.19, 41.13], [3.57, 2.04, 41.13], [4.22, 3.81, 39.45], [0.63, 5.0, 39.45], [1.24, 0.84, 37.76], [2.41, 4.41, 37.72], [3.03, 6.22, 36.36], [1.78, 2.63, 36.18], [3.64, 2.09, 34.8], [11.88, 3.22, 34.66], [10.67, 1.38, 33.46], [3.02, 0.22, 56.89], [5.15, 11.46, 56.44], [3.29, 8.13, 56.43], [4.22, 9.79, 55.03], [5.42, 1.42, 54.96], [2.5, 10.4, 53.55], [5.94, 9.2, 53.54], [6.62, 10.99, 51.87], [3.03, 0.22, 51.87], [3.61, 7.95, 50.19], [4.84, 11.65, 50.19], [5.42, 1.42, 48.76], [4.22, 9.8, 48.76], [6.07, 9.18, 47.34], [2.37, 10.41, 47.34], [3.03, 0.22, 45.66], [6.62, 10.99, 45.66], [4.8, 11.54, 43.98], [3.65, 8.06, 43.98], [4.22, 9.8, 42.55], [5.42, 1.42, 42.56], [2.48, 10.37, 41.13], [5.96, 9.22, 41.13], [6.62, 10.99, 39.45], [3.03, 0.22, 39.45], [3.64, 8.04, 37.74], [4.83, 11.65, 37.76], [5.18, 1.54, 36.4], [4.29, 9.83, 36.23], [6.11, 9.16, 34.72], [2.48, 10.6, 34.87], [1.38, 8.73, 33.66], [7.81, 2.61, 56.89], [9.94, 1.88, 56.44], [8.08, 10.53, 56.43], [9.01, 0.22, 55.03], [10.21, 3.81, 54.96], [7.29, 0.82, 53.55], [10.73, 11.59, 53.54], [11.4, 1.41, 51.87], [7.82, 2.61, 51.87], [8.39, 10.34, 50.19], [9.63, 2.07, 50.19], [10.2, 3.81, 48.76], [9.01, 0.22, 48.76], [10.85, 11.57, 47.34], [7.16, 0.84, 47.34], [7.81, 2.61, 45.66], [11.41, 1.41, 45.66], [9.59, 1.96, 43.98], [8.44, 10.45, 43.98], [9.01, 0.22, 42.55], [10.2, 3.81, 42.56], [7.26, 0.8, 41.13], [10.75, 11.61, 41.13], [11.4, 1.41, 39.45], [7.82, 2.61, 39.45], [8.35, 10.22, 37.83], [9.67, 2.15, 37.81], [10.28, 3.81, 36.25], [9.01, 0.19, 36.62], [10.89, 11.48, 35.25], [7.14, 0.84, 35.24], [7.33, 10.92, 33.47], [10.2, 9.79, 56.89], [0.36, 9.06, 56.44], [10.47, 5.74, 56.43], [11.4, 7.4, 55.03], [0.63, 10.99, 54.96], [9.68, 8.0, 53.55], [1.15, 6.81, 53.54], [1.83, 8.6, 51.87], [10.21, 9.79, 51.87], [10.79, 5.55, 50.19], [0.06, 9.25, 50.19], [0.63, 10.99, 48.76], [11.4, 7.4, 48.76], [1.28, 6.78, 47.34], [9.55, 8.02, 47.34], [10.21, 9.79, 45.66], [1.83, 8.6, 45.66], [0.02, 9.14, 43.98], [10.83, 5.66, 43.98], [11.4, 7.4, 42.55], [0.63, 11.0, 42.56], [9.66, 7.98, 41.13], [1.17, 6.82, 41.13], [1.83, 8.6, 39.45], [10.21, 9.79, 39.45], [10.77, 5.51, 37.76], [0.05, 9.19, 37.79], [0.86, 10.93, 36.48], [11.45, 7.34, 36.33], [1.24, 6.56, 34.94], [9.51, 7.93, 34.91], [8.96, 6.12, 32.97], [5.42, 7.4, 56.89], [7.54, 6.67, 56.44], [5.68, 3.34, 56.43], [6.62, 5.01, 55.03], [7.81, 8.6, 54.96], [4.89, 5.61, 53.55], [8.34, 4.41, 53.54], [9.01, 6.2, 51.87], [5.42, 7.4, 51.87], [6.0, 3.16, 50.19], [7.24, 6.86, 50.19], [7.81, 8.6, 48.76], [6.61, 5.01, 48.76], [8.46, 4.39, 47.34], [4.76, 5.63, 47.34], [5.42, 7.4, 45.66], [9.01, 6.2, 45.66], [7.2, 6.75, 43.98], [6.04, 3.27, 43.98], [6.61, 5.01, 42.55], [7.81, 8.6, 42.56], [4.87, 5.59, 41.13], [8.35, 4.43, 41.13], [9.01, 6.2, 39.45], [5.42, 7.4, 39.45], [6.0, 3.2, 37.8], [7.25, 6.86, 37.78], [7.73, 8.55, 36.27], [6.56, 5.05, 36.35], [8.47, 4.41, 34.91], [4.86, 5.93, 34.98], [4.22, 4.17, 33.29]], "relaxed_positions_A": [[1.48, 1.61, 7.11], [4.47, 10.34, 7.11], [5.63, 8.65, 8.14], [0.35, 3.33, 8.13], [2.98, 11.97, 7.99], [8.98, 5.99, 8.49], [1.71, 10.61, 9.74], [10.39, 4.22, 9.38], [7.56, 7.77, 9.38], [4.26, 1.36, 9.74], [1.7, 4.6, 9.73], [4.29, 7.37, 9.73], [7.66, 4.77, 10.2], [0.85, 1.82, 10.17], [10.3, 7.21, 10.2], [5.12, 10.15, 10.18], [8.88, 8.99, 11.18], [9.08, 2.99, 11.18], [2.98, 2.98, 11.16], [3.0, 8.99, 11.16], [5.91, 0.28, 11.18], [0.08, 5.74, 11.21], [0.07, 11.7, 11.18], [5.91, 6.23, 11.21], [10.56, 1.4, 12.45], [4.61, 4.52, 12.46], [7.39, 10.57, 12.45], [1.37, 7.45, 12.46], [4.26, 1.33, 12.8], [1.72, 10.64, 12.8], [7.73, 7.38, 12.73], [10.22, 4.59, 12.73], [4.56, 7.7, 12.88], [7.44, 1.78, 12.65], [10.51, 10.19, 12.65], [1.43, 4.27, 12.88], [2.99, 5.98, 13.9], [8.98, 0.0, 13.9], [11.69, 2.99, 14.18], [0.28, 8.98, 14.18], [6.27, 8.98, 14.18], [5.7, 2.99, 14.18], [8.98, 5.98, 14.47], [2.99, 0.0, 14.47], [7.42, 4.23, 15.54], [4.55, 10.22, 15.54], [1.44, 1.75, 15.54], [10.53, 7.73, 15.54], [7.73, 10.61, 15.62], [10.22, 1.36, 15.62], [4.23, 4.62, 15.62], [1.75, 7.34, 15.62], [1.36, 10.53, 15.93], [7.34, 7.42, 15.93], [4.62, 1.44, 15.93], [10.61, 4.55, 15.93], [2.99, 2.99, 17.17], [2.99, 8.98, 17.17], [8.98, 8.98, 17.17], [8.98, 2.99, 17.17], [0.0, 6.27, 17.17], [5.98, 11.69, 17.17], [5.98, 5.7, 17.17], [0.0, 0.28, 17.17], [4.62, 7.42, 18.42], [10.61, 10.53, 18.42], [1.36, 4.55, 18.42], [7.34, 1.44, 18.42], [10.22, 7.34, 18.73], [7.73, 4.62, 18.73], [1.75, 1.36, 18.73], [4.23, 10.61, 18.73], [10.53, 1.75, 18.81], [1.44, 7.73, 18.81], [4.55, 4.23, 18.81], [7.42, 10.22, 18.81], [8.98, 0.0, 19.88], [2.99, 5.98, 19.88], [5.7, 8.98, 20.17], [6.27, 2.99, 20.17], [0.28, 2.99, 20.17], [11.69, 8.98, 20.17], [2.99, 0.0, 20.45], [8.98, 5.98, 20.45], [1.44, 10.22, 21.53], [10.53, 4.23, 21.53], [7.42, 7.73, 21.53], [4.55, 1.75, 21.53], [1.75, 4.62, 21.6], [4.23, 7.34, 21.6], [10.22, 10.61, 21.6], [7.73, 1.36, 21.6], [7.34, 4.55, 21.92], [1.36, 1.44, 21.92], [10.61, 7.42, 21.92], [4.62, 10.53, 21.92], [8.98, 8.98, 23.16], [8.98, 2.99, 23.16], [2.99, 2.99, 23.16], [2.99, 8.98, 23.16], [5.98, 0.28, 23.16], [0.0, 5.7, 23.16], [0.0, 11.69, 23.16], [5.98, 6.27, 23.16], [10.61, 1.44, 24.4], [4.62, 4.55, 24.4], [7.34, 10.53, 24.4], [1.36, 7.42, 24.4], [4.23, 1.36, 24.71], [1.75, 10.61, 24.71], [7.73, 7.34, 24.71], [10.22, 4.62, 24.71], [4.55, 7.73, 24.79], [7.42, 1.75, 24.79], [10.53, 10.22, 24.79], [1.44, 4.23, 24.79], [2.99, 5.98, 25.87], [8.98, 0.0, 25.87], [11.69, 2.99, 26.15], [0.28, 8.98, 26.15], [6.27, 8.98, 26.15], [5.7, 2.99, 26.15], [8.98, 5.98, 26.43], [2.99, 0.0, 26.43], [7.42, 4.24, 27.51], [4.54, 10.2, 27.66], [1.43, 1.74, 27.59], [10.54, 7.73, 27.51], [7.73, 10.63, 27.57], [10.19, 1.36, 27.57], [4.22, 4.61, 27.55], [1.77, 7.36, 27.6], [1.39, 10.54, 27.96], [7.33, 7.44, 27.86], [4.61, 1.41, 27.93], [10.62, 4.53, 27.87], [3.01, 2.99, 29.05], [2.95, 8.94, 29.17], [8.92, 8.94, 29.22], [9.0, 3.06, 29.23], [11.94, 6.22, 29.14], [6.07, 11.7, 29.16], [6.04, 5.74, 29.11], [11.9, 0.3, 29.14], [4.36, 7.22, 30.2], [10.67, 10.49, 30.33], [1.61, 4.66, 30.17], [7.23, 1.55, 30.41], [10.22, 7.26, 30.69], [7.69, 4.72, 30.77], [10.51, 1.66, 30.62], [1.47, 7.69, 30.8], [4.55, 4.18, 30.59], [7.45, 10.37, 30.66], [9.02, 0.07, 32.08], [3.01, 5.88, 31.84], [6.23, 3.14, 32.08], [11.61, 8.87, 32.01], [10.11, 9.93, 33.59], [7.91, 2.41, 33.61], [0.63, 5.01, 56.93], [2.76, 4.28, 56.47], [0.9, 0.96, 56.46], [1.83, 2.62, 55.06], [3.03, 6.21, 54.99], [0.11, 3.22, 53.58], [3.55, 2.03, 53.58], [4.23, 3.82, 51.9], [0.64, 5.01, 51.9], [1.22, 0.77, 50.22], [2.45, 4.47, 50.22], [3.03, 6.21, 48.8], [1.83, 2.62, 48.8], [3.68, 2.0, 47.37], [11.95, 3.24, 47.37], [0.64, 5.01, 45.69], [4.23, 3.82, 45.69], [2.41, 4.36, 44.01], [1.26, 0.88, 44.01], [1.83, 2.62, 42.59], [3.03, 6.22, 42.59], [0.09, 3.2, 41.16], [3.57, 2.04, 41.16], [4.23, 3.82, 39.48], [0.64, 5.01, 39.48], [1.24, 0.83, 37.79], [2.41, 4.41, 37.74], [3.03, 6.22, 36.37], [1.78, 2.61, 36.21], [3.63, 2.06, 34.8], [11.88, 3.21, 34.7], [10.65, 1.38, 33.51], [3.03, 0.23, 56.93], [5.15, 11.46, 56.47], [3.29, 8.14, 56.46], [4.23, 9.8, 55.06], [5.42, 1.42, 54.99], [2.5, 10.4, 53.58], [5.94, 9.21, 53.58], [6.62, 11.0, 51.9], [3.03, 0.23, 51.9], [3.61, 7.95, 50.22], [4.85, 11.65, 50.22], [5.42, 1.43, 48.8], [4.22, 9.81, 48.8], [6.07, 9.18, 47.37], [2.37, 10.42, 47.37], [3.03, 0.22, 45.69], [6.62, 11.0, 45.69], [4.81, 11.54, 44.01], [3.65, 8.06, 44.01], [4.22, 9.8, 42.59], [5.42, 1.43, 42.59], [2.48, 10.38, 41.16], [5.96, 9.22, 41.16], [6.62, 11.0, 39.48], [3.03, 0.23, 39.48], [3.64, 8.03, 37.75], [4.83, 11.65, 37.78], [5.17, 1.53, 36.42], [4.29, 9.83, 36.26], [6.11, 9.15, 34.74], [2.49, 10.59, 34.87], [1.33, 8.75, 33.71], [7.81, 2.62, 56.93], [9.94, 1.89, 56.47], [8.08, 10.53, 56.46], [9.01, 0.23, 55.06], [10.21, 3.82, 54.99], [7.29, 0.83, 53.58], [10.73, 11.6, 53.58], [11.41, 1.42, 51.9], [7.82, 2.62, 51.9], [8.4, 10.35, 50.22], [9.64, 2.08, 50.22], [10.21, 3.82, 48.8], [9.01, 0.23, 48.8], [10.86, 11.58, 47.37], [7.16, 0.85, 47.37], [7.82, 2.62, 45.69], [11.41, 1.42, 45.69], [9.59, 1.97, 44.01], [8.44, 10.46, 44.01], [9.01, 0.23, 42.59], [10.21, 3.82, 42.59], [7.27, 0.81, 41.16], [10.75, 11.62, 41.16], [11.41, 1.42, 39.48], [7.82, 2.62, 39.48], [8.35, 10.23, 37.87], [9.67, 2.16, 37.85], [10.29, 3.81, 36.28], [9.01, 0.2, 36.66], [10.88, 11.5, 35.27], [7.14, 0.84, 35.27], [7.33, 10.92, 33.52], [10.21, 9.8, 56.93], [0.37, 9.07, 56.47], [10.48, 5.75, 56.46], [11.41, 7.41, 55.06], [0.63, 11.0, 54.99], [9.69, 8.01, 53.58], [1.16, 6.81, 53.58], [1.83, 8.6, 51.9], [10.21, 9.8, 51.9], [10.79, 5.56, 50.22], [0.06, 9.26, 50.22], [0.63, 11.0, 48.8], [11.4, 7.41, 48.8], [1.28, 6.79, 47.37], [9.55, 8.03, 47.37], [10.21, 9.8, 45.69], [1.83, 8.6, 45.69], [0.02, 9.15, 44.01], [10.83, 5.67, 44.01], [11.4, 7.41, 42.59], [0.63, 11.0, 42.59], [9.66, 7.99, 41.16], [1.18, 6.83, 41.16], [1.83, 8.6, 39.48], [10.21, 9.8, 39.48], [10.77, 5.51, 37.8], [0.06, 9.2, 37.81], [0.88, 10.93, 36.48], [11.47, 7.33, 36.38], [1.23, 6.56, 34.94], [9.52, 7.95, 34.97], [9.05, 6.16, 33.06], [5.42, 7.41, 56.93], [7.55, 6.68, 56.47], [5.69, 3.35, 56.46], [6.62, 5.01, 55.06], [7.81, 8.61, 54.99], [4.9, 5.62, 53.58], [8.34, 4.42, 53.58], [9.01, 6.21, 51.9], [5.42, 7.41, 51.9], [6.0, 3.17, 50.22], [7.24, 6.87, 50.22], [7.81, 8.61, 48.8], [6.62, 5.02, 48.8], [8.46, 4.4, 47.37], [4.77, 5.63, 47.37], [5.42, 7.41, 45.69], [9.01, 6.21, 45.69], [7.2, 6.76, 44.01], [6.04, 3.28, 44.01], [6.62, 5.02, 42.59], [7.81, 8.61, 42.59], [4.87, 5.59, 41.16], [8.36, 4.44, 41.16], [9.01, 6.21, 39.48], [5.42, 7.41, 39.48], [6.0, 3.2, 37.82], [7.25, 6.87, 37.82], [7.72, 8.57, 36.31], [6.56, 5.06, 36.39], [8.48, 4.42, 34.94], [4.87, 5.92, 34.98], [4.21, 4.14, 33.33]], "largest_force_eV_per_A": 0.039}, "notes_on_the_results": {"known_limit": "Our DFT code often warns that a k-mesh, which is shifted off Γ, lacks the crystal's symmetry. For 107 bulk crystals with that warning, the HSE06 gaps were within 0.1 eV of VASP's. Its effect on the slabs is untested. ", "warnings": ["Mg₃P₂'s bare levels, and so the dipole, are those of its partly filled plane, and may be far from a real surface's. So may the line-up, where the crystals hardly bond.", "Ag₂ZnSnS₄'s bare levels, and so the dipole, are those of its partly filled plane, and may be far from a real surface's. So may the line-up, where the crystals hardly bond.", "The joined cell has next to no gap in r²SCAN, so the offsets depend on how the states there are filled."]}, "run_times": ["structure search with the learned potential PET-MAD and D3 (320 atoms): 1,003 s on 16 vCPUs (AMD EPYC).", "r²SCAN+rVV10 potentials and edges of a bulk crystal in our DFT code, 2 runs (8 to 40 atoms): 5 to 16 s each on 16 vCPUs (AMD EPYC, Intel Xeon).", "HSE06 band edges of a bulk crystal in our DFT code, 2 runs (8 to 40 atoms): 12 to 53 s each on 16 vCPUs (AMD EPYC, Intel Xeon).", "r²SCAN+rVV10 relaxation of a slab in our DFT code (320 atoms): 1,131 s on 60 vCPUs (Intel Xeon).", "r²SCAN+rVV10 single point of a slab in our DFT code (320 atoms): 451 s on 60 vCPUs (Intel Xeon).", "r²SCAN+rVV10 relaxation of a slab in our DFT code, 4 runs (160 to 320 atoms): 151 to 1,091 s each on 16 vCPUs (AMD EPYC, Intel Xeon).", "r²SCAN+rVV10 single point of a slab in our DFT code, 4 runs (160 to 320 atoms): 123 to 888 s each on 16 vCPUs (Intel Xeon).", "r²SCAN+rVV10 relaxation of a slab in our DFT code, with no result as it stopped with an error, 2 runs: 1,802 to 2,797 s each on 16 vCPUs (Intel Xeon).", "r²SCAN+rVV10 single point of a slab in our DFT code, with no result as it stopped with an error, 2 runs: 717 to 2,131 s each on 16 vCPUs (Intel Xeon)."]}